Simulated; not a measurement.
{"title": "A radical breaks one of a surface atom's bonds (the etchant: H; the surface: diamond(111), with one F on each top C atom; the site: 1; the bond: to *C (a back bond); the atom's end groups: F; the atom's bonds to the solid: 3; the atom that the radical attacks: the reacting one)", "sort": "a radical breaks one of a surface atom's bonds", "series": [{"series": "A radical breaks one of a surface atom's bonds (the surface: diamond(111), with one F on each top C atom; the site: 1; the bond: to *C (a back bond); the atom's end groups: F; the atom's bonds to the solid: 3; the atom that the radical attacks: the reacting one)", "what_changes": "the etchant", "here": "H"}, {"series": "A radical breaks one of a surface atom's bonds (the etchant: H; the atom's end groups: F; the atom's bonds to the solid: 3; the atom that the radical attacks: the reacting one; the kind of bond: one to the solid)", "what_changes": "the surface and its site, and where an atom has unlike bonds the one that breaks", "here": "diamond(111), with one F on each top C atom; site 1; (*C)₃CF; bond to *C (a back bond)"}, {"series": "A radical breaks one of a surface atom's bonds (the etchant: H; the surface: diamond(111), with one F on each top C atom; the site: 1; the atom's end groups at first: F; the atom that the radical attacks: the reacting one; the kind of bond: one to the solid; the earlier steps' gas: F₂)", "what_changes": "the number of earlier steps on that atom", "here": "0, (*C)₃CF, bond to *C (a back bond)"}], "method": "The structures were to be converged with r²SCAN+rVV10 on a slab, in VASP 6.6.1, after any search for them with a learned potential.", "no_result": "The search with the potential found no path. Nor did the potential find a product that holds together.", "run_times": ["r²SCAN+rVV10 relaxation in VASP, with the learned potential PET-MAD choosing the steps, 4 runs (128 to 129 atoms): 382 to 2,823 s each on 32 vCPUs (AMD EPYC).", "r²SCAN+rVV10 single point in VASP, after a rough start in RPBE, 4 runs (128 to 129 atoms): 276 to 578 s each on 32 vCPUs (AMD EPYC, Intel Xeon).", "search for the step's paths with the learned potential PET-MAD and D3(BJ), 2 runs (129 atoms): 769 to 5,437 s each on 16 vCPUs (AMD EPYC).", "starts for a second search with the learned potential PET-MAD and D3(BJ), 2 runs (129 atoms): 139 to 210 s each on 8 vCPUs (AMD EPYC, Intel Xeon).", "searches for saddles and their ends with a learned potential, and not DFT, 2 runs (129 atoms): 47 to 266 s each on one shared H100.", "search for the lowest product with the learned potential PET-MAD and D3(BJ), 2 runs (129 atoms): 314 to 339 s each on 16 vCPUs (AMD EPYC).", "r²SCAN+rVV10 relaxation of a molecule in VASP, with the learned potential PET-MAD choosing the steps (1 atoms): 103 s on 8 vCPUs (AMD EPYC).", "r²SCAN+rVV10 single point of a molecule in VASP, after a rough start in RPBE (1 atoms): 146 s on 8 vCPUs (AMD EPYC).", "r²SCAN+rVV10 search for saddles and their ends in VASP, with the learned potential PET-MAD choosing the steps (129 atoms): 17,984 s on 32 vCPUs (Intel Xeon).", "search for open lines to the bond with the learned potential PET-MAD and D3(BJ) (129 atoms): 417 s on 16 vCPUs (AMD EPYC)."]}